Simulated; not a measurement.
{"material": "Pnma NiSi(111) on C2/c Li₃TaO₄(001)", "family": "metals on semiconductors and insulators", "design": {"substrate": "Li3TaO4", "film": "NiSi", "fit": 1}, "method": "One abrupt interface between two stoichiometric slabs in vacuum, at 0 K, with the film strained to the substrate. Indices are on the axes of each space group's standard setting. Each crystal was relaxed beforehand in r²SCAN+rVV10 in VASP. The learned potential PET-MAD ranked its faces and endings, and with D3 chose the arrangement, and but for magnetic metals and some other magnets set the film's thinning and inner displacements and each slab's far face, which DFT holds as they are. r²SCAN+rVV10 in our DFT code (PAW, 480 eV, dipole correction) relaxed up to 6 Å on each side of the interface, and the same atoms of each slab alone, for up to three pairs of endings. The values are those of the pair with the highest work of separation less the cost of its two cuts, which is the potential's less what the bare slabs gain in DFT. Band edges are those of the unstrained bulk crystals in HSE06, plus any spin–orbit shift from r²SCAN in VASP, lined up by the atoms' potentials in each slab's middle, and followed to the interface along any field there.", "check_against_measurements": {"summary": "The barriers were compared with published measurements on 249 pairs, whatever face was measured and with a pair's two barriers related by its measured gap, and were 0.45 eV off for electrons and 0.53 for holes (root mean square), with the largest misses on wide gaps. Their differences between two substrates under one metal beat predicting none, though for electrons only narrowly without the gaps of over 5 eV, but those between two metals on one substrate didn't: they were 0.44 eV off against 0.38, though 70% of those measured at 0.2 eV or more had the right sign. The works were compared with those of 62 pairs, mostly from liquid drops on ceramics or glass and then raised by 28% (the median by which the solid metals' calculated surface energies exceed their liquids' measured surface tensions), and were 0.76 J/m² too high on average, most of all on nitrides, SiC and diamond, and their differences were worse than predicting none (1.04 against 0.54 J/m²). The dipole is unchecked. Where two metals' barriers were calculated to differ by 0.65 eV or more, the measured difference was typically a third of that, so a ranking of metals is the calculation's, and may not hold in real contacts. The 25 electron barriers that were calculated at 0.6 eV or less, with 1.5 eV or more for holes, were 0.5 eV too low on average. About a fifth of the library was added after this comparison: most of its magnets, ordered alloys and semimetals, every crystal of over 24 atoms, and those with Pr, Nd or a noble gas. Eleven electron barriers with those metals, seven of them Cr's, were then 0.77 eV off, or 0.43 without Cr on BN, which was 2.2 eV too low. Three more were stopped unfinished.", "properties": {"electron barrier": {"bar": "missed, with an error in a change of substrate of 0.63 eV, against a bar of 0.40 and 1.31 for predicting no change", "least_change_taken_as_resolved": "0.65 eV"}, "hole barrier": {"bar": "missed, with an error in a change of substrate of 0.80 eV, against a bar of 0.40 and 1.71 for predicting no change", "least_change_taken_as_resolved": "0.8 eV"}}, "failed": {"a barrier's change between two metals on one substrate": "an error of 0.44 eV, against a bar of 0.40 and 0.38 for predicting no change", "work of separation": "an error in a change of 1.04 J/m², against a bar of 0.45 and 0.54 for predicting no change"}}, "known_limit": "Against measurements of liquid metals on crystals with a gap, this method's works of separation did worse than predicting no change. They are those of ideal, clean faces, and can be many times the measured ones, above all on diamond, SiC and nitrides.", "warnings": ["Only those faces of Li₃TaO₄ that have small cells were tried, so it may have one of lower energy.", "Nothing tests how far the two crystals would react in time, or whether this interface could be grown. Other faces, endings or oxygen contents can give very different values."], "substrate": {"formula": "Li3TaO4", "space_group": "C2/c", "lattice_lengths_A": [8.431, 8.459, 9.246], "face": "(001)", "cells_in_the_ending": 1, "outer_planes_before_relaxing": "Li₃TaO₄, Li₃TaO₄ at 2.2 Å", "on_the_relaxed_bare_face": "each element's outermost atom lies at a depth of 0.0 Å for O, 0.2 Å for Li and 0.6 Å for Ta", "hse06_gap_eV": 6.16, "r2scan_rvv10_gap_without_spin_orbit_coupling_eV": 5.12, "spin_orbit_coupling_included": true, "bare_ionisation_energy_eV": 7.78, "bare_electron_affinity_eV": 1.62}, "film": {"formula": "NiSi", "space_group": "Pnma", "lattice_lengths_A": [5.109, 3.329, 5.567], "face": "(111)", "cells_in_the_ending": 1, "outer_planes_before_relaxing": "Ni₂, NiSi at 1.1 Å, NiSi₂ at 1.4 Å, Si at 1.8 Å", "on_the_relaxed_bare_face": "each element's outermost atom lies at a depth of 0.0 Å for Ni and 0.7 Å for Si", "note": "The lattice lengths are the unstrained crystal's, and the bare levels the strained film's.", "bare_work_function_eV": 4.48}, "fit": "3 cells of NiSi(111) on 3 of Li₃TaO₄(001), with [1-10] along [1-10], in 107.0 Å² and 360 atoms; the film is strained by −1.2% and −4.9% in the plane and +2.4% along its normal", "values": {"electron_barrier_eV": 2.13, "hole_barrier_eV": 4.03, "work_of_separation_J_per_m2": 1.28, "shortest_distance_across_A": 1.73, "interface_dipole_eV": 0.73}, "standard_errors": {"work_of_separation_J_per_m2": 0.06, "electron_barrier_eV": 0.1, "hole_barrier_eV": 0.1, "interface_dipole_eV": 0.3, "shortest_distance_across_A": 0.08}, "definitions": {"electron_barrier_eV": "The substrate's conduction edge less the Fermi level.", "hole_barrier_eV": "The Fermi level less the substrate's valence edge.", "work_of_separation_J_per_m2": "The energy to part the interface into two relaxed slabs, with the film still strained.", "shortest_distance_across_A": "The shortest distance between an atom of the substrate and one of the film.", "interface_dipole_eV": "How far joining raises the film's levels against the substrate's, from where a common vacuum level puts them.", "standard_errors": "Rough allowances for tied endings, a field in a slab, charge in r²SCAN's bands or a semimetal's gap on the k-mesh. They aren't statistical, and leave out the method's own error."}, "search": ["the learned potential PET-MAD, with D3's dispersion, relaxed 96 placings of 6 pairs of endings, and has a work of separation of 1.46 J/m² for this one", "Li₃TaO₄ ends, before relaxing and in one cell of its face, in Li₃TaO₄, Li₃TaO₄ at 2.2 Å", "NiSi ends, before relaxing and in one cell of its face, in Ni₂, NiSi at 1.1 Å, NiSi₂ at 1.4 Å, Si at 1.8 Å"], "other_endings": ["in the same DFT with Li₃TaO₄ ending in Li₃TaO₄, Li₃TaO₄ at 2.1 Å and NiSi ending in Ni, NiSi at 0.8 Å, NiSi₂ at 1.2 Å, Si at 1.5 Å (the cut goes through a plane of Ni₂, and leaves it partly filled, with Ni), which ranks 0.03 J/m² behind: electron barrier 1.94 eV, hole barrier 4.22 eV, dipole +1.32 eV and work of separation 1.16 J/m², with a bare ionisation energy of 7.66 eV for Li₃TaO₄, a bare work function of 4.76 eV for NiSi and Si–O nearest across (its joined cell's furthest atom, of Ta, moved 0.98 Å)", "in the same DFT with Li₃TaO₄ ending in Li₃TaO₄, Li₃TaO₄ at 2.1 Å, which ranks 0.04 J/m² behind: electron barrier 2.30 eV, hole barrier 3.86 eV, dipole +0.68 eV and work of separation 1.25 J/m², with a bare ionisation energy of 7.66 eV for Li₃TaO₄ and Ni–O nearest across (its joined cell's furthest atom, of Li, moved 0.64 Å)", "another pair of endings ties with the first, in this ranking or in the potential's alone, so its values could have come first"], "bonding": "shortest distance across 1.73 Å (Si–O, the film's atom first); contacts within 1.17 times their covalent radii and 0.7 Å of both atoms' shortest: Si–O 0.9 per nm² at 1.73 Å, Ni–O 6.5 per nm² at 1.88–2.14 Å, Ni–Li 5.6 per nm² at 2.52–2.67 Å, Ni–Ta 2.8 per nm² at 2.64–3.09 Å, Si–Ta 2.8 per nm² at 2.99–3.23 Å", "structure": {"cell_A": [[5.971, 0.0, 0.0], [-0.059, 17.914, 0.0], [0.0, 0.0, 46.08]], "symbols": "Li O O Li Ta O Li O O Li O Ta Li O O Li Li O O Li Ta O Li O O Li O Ta Li O O Li Li O O Li Ta O Li O O Li O Ta Li O O Li Li O O Li Ta O Li O O Li O Ta Li O O Li Li O O Li Ta O Li O O Li O Ta Li O O Li Li O O Li Ta O Li O O Li O Ta Li O O Li Li O O Li Ta O Li O O Li O Ta Li O O Li Li O O Li Ta O Li O O Li O Ta Li O O Li Li O O Li Ta O Li O O Li O Ta Li O O Li Li O O Li Ta O Li O O Li O Ta Li O O Li Li O O Li Ta O Li O O Li O Ta Li O O Li Li O O Li Ta O Li O O Li O Ta Li O O Li Li O O Li Ta O Li O O Li O Ta Li O O Li Li O O Li Ta O Li O O Li O Ta Li O O Li Li O O Li Ta O Li O O Li O Ta Li O O Li Si Ni Si Si Ni Si Ni Ni Si Ni Si Si Ni Si Ni Ni Si Ni Si Si Ni Si Ni Ni Si Ni Si Si Ni Si Ni Ni Si Ni Si Si Ni Si Ni Ni Si Ni Si Si Ni Si Ni Ni Si Ni Si Si Ni Si Ni Ni Si Ni Si Si Ni Si Ni Ni Si Ni Si Si Ni Si Ni Ni Si Ni Si Si Ni Si Ni Ni Si Ni Si Si Ni Si Ni Ni Si Ni Si Si Ni Si Ni Ni Si Ni Si Si Ni Si Ni Ni Si Ni Si Si Ni Si Ni Ni Si Ni Si Si Ni Si Ni Ni", "substrate_atoms": 240, "positions_from_the_learned_potential_A": [[0.89, 2.08, 7.03], [2.51, 0.97, 6.86], [5.02, 3.64, 6.82], [0.33, 5.12, 7.1], [3.94, 2.14, 7.29], [5.27, 0.81, 7.23], [3.65, 5.22, 7.07], [2.32, 3.66, 7.31], [3.72, 2.32, 9.18], [2.14, 0.74, 9.15], [0.76, 5.15, 9.16], [2.02, 3.76, 9.2], [5.52, 0.72, 9.25], [0.84, 2.29, 9.3], [3.63, 5.14, 9.34], [5.2, 3.75, 9.39], [3.7, 2.26, 11.24], [2.34, 3.82, 11.2], [5.17, 0.67, 11.24], [0.76, 2.0, 11.29], [3.71, 5.43, 11.3], [2.32, 0.7, 11.36], [0.73, 5.32, 11.41], [5.14, 3.83, 11.4], [3.8, 5.13, 13.26], [2.24, 3.65, 13.27], [0.67, 2.3, 13.31], [5.22, 3.53, 13.35], [2.23, 1.01, 13.36], [3.79, 2.3, 13.41], [0.64, 5.15, 13.45], [5.23, 0.73, 13.46], [3.73, 5.22, 15.31], [5.3, 3.83, 15.32], [2.18, 0.68, 15.36], [3.47, 2.25, 15.41], [0.94, 5.23, 15.42], [2.18, 3.81, 15.46], [0.83, 2.24, 15.5], [5.33, 0.67, 15.51], [0.63, 5.31, 17.38], [5.13, 3.74, 17.39], [3.78, 2.17, 17.42], [5.02, 0.75, 17.47], [2.48, 3.73, 17.48], [3.77, 5.29, 17.52], [0.66, 2.15, 17.57], [2.22, 0.76, 17.57], [0.72, 5.24, 19.43], [5.32, 0.83, 19.43], [2.16, 3.68, 19.48], [3.73, 4.97, 19.52], [0.74, 2.44, 19.53], [5.29, 3.68, 19.58], [3.72, 2.33, 19.61], [2.16, 0.85, 19.62], [0.84, 2.13, 21.49], [5.26, 0.63, 21.48], [3.62, 5.32, 21.56], [2.25, 0.53, 21.55], [5.19, 3.99, 21.56], [0.79, 5.31, 21.66], [3.65, 2.16, 21.66], [2.24, 3.72, 21.63], [0.78, 2.22, 23.56], [2.34, 0.82, 23.51], [5.14, 3.65, 23.54], [0.48, 5.15, 23.59], [3.96, 2.2, 23.6], [5.2, 0.79, 23.66], [3.76, 5.17, 23.69], [2.35, 3.63, 23.77], [3.66, 2.2, 25.58], [2.12, 0.76, 25.4], [0.76, 5.08, 25.53], [2.04, 3.73, 25.71], [5.43, 0.66, 25.69], [0.82, 2.29, 25.57], [3.63, 5.06, 25.71], [5.19, 3.66, 25.74], [0.87, 8.05, 7.03], [2.49, 6.94, 6.86], [5.0, 9.61, 6.82], [0.31, 11.09, 7.1], [3.92, 8.11, 7.29], [5.25, 6.78, 7.23], [3.63, 11.19, 7.07], [2.3, 9.63, 7.31], [3.7, 8.29, 9.18], [2.13, 6.71, 9.15], [0.74, 11.12, 9.16], [2.0, 9.74, 9.2], [5.5, 6.69, 9.25], [0.82, 8.26, 9.3], [3.61, 11.11, 9.34], [5.18, 9.72, 9.39], [3.68, 8.23, 11.24], [2.32, 9.79, 11.2], [5.15, 6.65, 11.24], [0.74, 7.97, 11.29], [3.69, 11.4, 11.3], [2.3, 6.67, 11.36], [0.71, 11.29, 11.41], [5.12, 9.8, 11.4], [3.78, 11.1, 13.26], [2.22, 9.62, 13.27], [0.65, 8.27, 13.31], [5.2, 9.5, 13.35], [2.21, 6.98, 13.36], [3.77, 8.27, 13.41], [0.62, 11.12, 13.45], [5.21, 6.71, 13.46], [3.71, 11.19, 15.31], [5.28, 9.8, 15.32], [2.16, 6.66, 15.36], [3.45, 8.22, 15.41], [0.92, 11.2, 15.42], [2.16, 9.78, 15.46], [0.81, 8.21, 15.5], [5.31, 6.64, 15.51], [0.61, 11.28, 17.38], [5.11, 9.71, 17.39], [3.76, 8.14, 17.42], [5.0, 6.72, 17.47], [2.46, 9.7, 17.48], [3.75, 11.26, 17.52], [0.64, 8.12, 17.57], [2.2, 6.73, 17.57], [0.7, 11.21, 19.43], [5.3, 6.8, 19.43], [2.14, 9.65, 19.48], [3.71, 10.94, 19.52], [0.72, 8.42, 19.53], [5.27, 9.65, 19.58], [3.7, 8.3, 19.61], [2.14, 6.82, 19.62], [0.78, 8.13, 21.51], [5.19, 6.66, 21.53], [3.6, 11.24, 21.53], [2.2, 6.56, 21.59], [5.17, 9.93, 21.6], [0.78, 11.23, 21.66], [3.57, 8.2, 21.76], [2.21, 9.72, 21.56], [0.68, 8.22, 23.65], [2.24, 6.87, 23.58], [5.05, 9.68, 23.65], [0.49, 11.19, 23.67], [3.82, 8.25, 23.72], [5.07, 6.84, 23.74], [3.73, 11.22, 23.56], [2.27, 9.68, 24.05], [3.63, 8.38, 25.76], [2.06, 6.61, 25.6], [0.65, 11.09, 25.71], [1.89, 9.63, 26.03], [5.25, 6.22, 25.54], [0.7, 8.19, 25.88], [3.48, 11.22, 26.25], [4.94, 10.05, 25.6], [0.85, 14.02, 7.03], [2.47, 12.91, 6.86], [4.98, 15.58, 6.82], [0.29, 17.06, 7.1], [3.9, 14.08, 7.29], [5.23, 12.75, 7.23], [3.61, 17.16, 7.07], [2.28, 15.6, 7.31], [3.68, 14.26, 9.18], [2.11, 12.69, 9.15], [0.72, 17.09, 9.16], [1.98, 15.71, 9.2], [5.48, 12.66, 9.25], [0.8, 14.23, 9.3], [3.59, 17.08, 9.34], [5.16, 15.7, 9.39], [3.66, 14.2, 11.24], [2.3, 15.76, 11.2], [5.13, 12.62, 11.24], [0.72, 13.94, 11.29], [3.67, 17.37, 11.3], [2.28, 12.64, 11.36], [0.69, 17.26, 11.41], [5.1, 15.78, 11.4], [3.76, 17.07, 13.26], [2.2, 15.59, 13.27], [0.63, 14.24, 13.31], [5.18, 15.47, 13.35], [2.19, 12.95, 13.36], [3.75, 14.24, 13.41], [0.6, 17.09, 13.45], [5.19, 12.68, 13.46], [3.69, 17.16, 15.31], [5.26, 15.77, 15.32], [2.14, 12.63, 15.36], [3.43, 14.19, 15.41], [0.9, 17.17, 15.42], [2.14, 15.75, 15.46], [0.79, 14.18, 15.5], [5.29, 12.61, 15.51], [0.59, 17.25, 17.38], [5.09, 15.68, 17.39], [3.74, 14.11, 17.42], [4.98, 12.69, 17.47], [2.44, 15.67, 17.48], [3.73, 17.23, 17.52], [0.62, 14.09, 17.57], [2.18, 12.7, 17.57], [0.68, 17.18, 19.43], [5.28, 12.77, 19.43], [2.12, 15.62, 19.48], [3.69, 16.91, 19.52], [0.7, 14.39, 19.53], [5.25, 15.62, 19.58], [3.68, 14.27, 19.61], [2.12, 12.79, 19.62], [0.8, 14.07, 21.5], [5.2, 12.57, 21.48], [3.62, 17.22, 21.52], [2.18, 12.49, 21.57], [5.21, 15.94, 21.56], [0.79, 17.2, 21.64], [3.6, 14.1, 21.65], [2.23, 15.66, 21.62], [0.83, 14.22, 23.66], [2.33, 12.76, 23.53], [5.23, 15.58, 23.55], [0.59, 17.1, 23.64], [3.96, 14.19, 23.57], [5.14, 12.72, 23.67], [3.85, 17.12, 23.69], [2.39, 15.58, 23.82], [3.73, 14.14, 25.55], [2.25, 12.66, 25.49], [1.03, 17.09, 25.78], [2.42, 15.69, 25.83], [5.37, 12.92, 25.62], [0.93, 14.23, 25.65], [3.84, 16.93, 25.7], [5.43, 15.74, 25.74], [5.71, 7.08, 39.26], [1.45, 8.5, 38.99], [3.9, 4.26, 38.99], [3.62, 9.29, 38.91], [0.14, 4.94, 38.66], [1.98, 6.26, 38.46], [4.14, 6.22, 37.78], [5.27, 8.55, 37.45], [1.55, 8.39, 36.77], [3.28, 9.83, 36.51], [5.91, 5.65, 36.44], [3.56, 4.51, 36.28], [2.19, 6.26, 36.09], [3.92, 7.68, 35.9], [0.18, 7.54, 35.19], [1.27, 9.9, 34.92], [3.47, 9.7, 34.21], [3.25, 5.16, 33.98], [1.87, 6.87, 33.83], [5.48, 5.87, 33.75], [4.1, 7.58, 33.6], [5.85, 9.01, 33.37], [2.1, 8.81, 32.66], [1.18, 5.21, 32.39], [3.43, 5.07, 31.71], [5.18, 6.47, 31.38], [3.79, 8.21, 31.28], [1.42, 7.11, 31.16], [0.05, 8.89, 31.07], [5.77, 4.33, 30.82], [4.02, 10.14, 30.11], [3.14, 6.47, 29.84], [5.29, 6.37, 28.92], [1.13, 7.74, 28.91], [5.76, 9.56, 28.79], [3.39, 8.39, 28.64], [5.94, 4.17, 28.58], [1.66, 5.58, 28.38], [3.74, 5.43, 27.58], [5.1, 8.03, 27.28], [3.74, 1.11, 39.26], [5.45, 2.53, 38.99], [1.87, 16.2, 38.99], [1.65, 3.31, 38.91], [4.08, 16.88, 38.66], [0.01, 0.29, 38.46], [2.17, 0.25, 37.78], [3.3, 2.57, 37.45], [5.55, 2.42, 36.77], [1.31, 3.86, 36.51], [3.88, 17.59, 36.44], [1.53, 16.45, 36.28], [0.22, 0.29, 36.09], [1.95, 1.71, 35.9], [4.18, 1.57, 35.19], [5.27, 3.93, 34.92], [1.5, 3.73, 34.21], [1.22, 17.1, 33.98], [5.87, 0.9, 33.83], [3.45, 17.82, 33.75], [2.13, 1.61, 33.6], [3.88, 3.04, 33.37], [0.11, 2.86, 32.68], [5.12, 17.13, 32.39], [1.39, 16.96, 31.71], [3.17, 0.49, 31.44], [1.8, 2.23, 31.31], [5.39, 1.15, 31.24], [4.03, 2.92, 31.11], [3.74, 16.28, 30.82], [2.02, 4.15, 30.2], [1.12, 0.52, 29.94], [3.28, 0.44, 29.08], [5.16, 1.82, 29.03], [3.76, 3.6, 28.85], [1.39, 2.43, 28.59], [3.84, 16.17, 28.55], [5.52, 17.63, 28.46], [1.63, 17.5, 27.67], [3.23, 2.0, 27.44], [1.71, 13.05, 39.26], [3.42, 14.47, 38.99], [5.87, 10.23, 38.99], [5.59, 15.26, 38.91], [2.11, 10.91, 38.66], [3.95, 12.23, 38.46], [0.14, 12.19, 37.78], [1.27, 14.52, 37.45], [3.52, 14.36, 36.77], [5.25, 15.8, 36.51], [1.91, 11.62, 36.44], [5.53, 10.48, 36.28], [4.16, 12.24, 36.09], [5.89, 13.66, 35.9], [2.15, 13.51, 35.19], [3.24, 15.87, 34.92], [5.44, 15.68, 34.21], [5.22, 11.13, 33.98], [3.84, 12.84, 33.83], [1.48, 11.84, 33.75], [0.1, 13.56, 33.6], [1.85, 14.98, 33.37], [4.07, 14.76, 32.63], [3.19, 11.18, 32.39], [5.39, 11.04, 31.66], [1.18, 12.43, 31.43], [5.74, 14.12, 31.24], [3.42, 13.04, 31.07], [2.03, 14.83, 31.06], [1.8, 10.3, 30.86], [-0.01, 16.09, 30.17], [5.11, 12.42, 29.66], [1.44, 12.28, 29.12], [3.14, 13.7, 28.81], [1.7, 15.5, 28.76], [5.28, 14.46, 28.66], [2.02, 10.1, 28.63], [3.68, 11.54, 27.93], [0.11, 11.36, 27.58], [1.02, 13.83, 27.48]], "relaxed_positions_A": [[0.89, 2.08, 7.03], [2.51, 0.97, 6.86], [5.02, 3.64, 6.82], [0.33, 5.12, 7.1], [3.94, 2.14, 7.29], [5.27, 0.81, 7.23], [3.65, 5.22, 7.07], [2.32, 3.66, 7.31], [3.72, 2.32, 9.18], [2.14, 0.74, 9.15], [0.76, 5.15, 9.16], [2.02, 3.76, 9.2], [5.52, 0.72, 9.25], [0.84, 2.29, 9.3], [3.63, 5.14, 9.34], [5.2, 3.75, 9.39], [3.7, 2.26, 11.24], [2.34, 3.82, 11.2], [5.17, 0.67, 11.24], [0.76, 2.0, 11.29], [3.71, 5.43, 11.3], [2.32, 0.7, 11.36], [0.73, 5.32, 11.41], [5.14, 3.83, 11.4], [3.8, 5.13, 13.26], [2.24, 3.65, 13.27], [0.67, 2.3, 13.31], [5.22, 3.53, 13.35], [2.23, 1.01, 13.36], [3.79, 2.3, 13.41], [0.64, 5.15, 13.45], [5.23, 0.73, 13.46], [3.73, 5.22, 15.31], [5.3, 3.83, 15.32], [2.18, 0.68, 15.36], [3.47, 2.25, 15.41], [0.94, 5.23, 15.42], [2.18, 3.81, 15.46], [0.83, 2.24, 15.5], [5.33, 0.67, 15.51], [0.63, 5.31, 17.38], [5.13, 3.74, 17.39], [3.78, 2.17, 17.42], [5.02, 0.75, 17.47], [2.48, 3.73, 17.48], [3.77, 5.29, 17.52], [0.66, 2.15, 17.57], [2.22, 0.76, 17.57], [0.72, 5.24, 19.43], [5.32, 0.83, 19.43], [2.16, 3.68, 19.48], [3.73, 4.97, 19.52], [0.74, 2.44, 19.53], [5.29, 3.68, 19.58], [3.72, 2.33, 19.61], [2.16, 0.85, 19.62], [0.83, 2.14, 21.48], [5.26, 0.66, 21.53], [3.62, 5.32, 21.56], [2.26, 0.53, 21.57], [5.18, 3.99, 21.58], [0.79, 5.31, 21.66], [3.64, 2.16, 21.68], [2.23, 3.72, 21.68], [0.77, 2.24, 23.58], [2.33, 0.8, 23.52], [5.14, 3.65, 23.55], [0.5, 5.12, 23.61], [3.94, 2.22, 23.63], [5.19, 0.8, 23.66], [3.74, 5.16, 23.72], [2.36, 3.62, 23.79], [3.65, 2.17, 25.61], [2.11, 0.75, 25.41], [0.76, 5.08, 25.53], [2.04, 3.73, 25.78], [5.39, 0.63, 25.68], [0.81, 2.29, 25.57], [3.64, 5.04, 25.74], [5.2, 3.63, 25.81], [0.87, 8.05, 7.03], [2.49, 6.94, 6.86], [5.0, 9.61, 6.82], [0.31, 11.09, 7.1], [3.92, 8.11, 7.29], [5.25, 6.78, 7.23], [3.63, 11.19, 7.07], [2.3, 9.63, 7.31], [3.7, 8.29, 9.18], [2.13, 6.71, 9.15], [0.74, 11.12, 9.16], [2.0, 9.74, 9.2], [5.5, 6.69, 9.25], [0.82, 8.26, 9.3], [3.61, 11.11, 9.34], [5.18, 9.72, 9.39], [3.68, 8.23, 11.24], [2.32, 9.79, 11.2], [5.15, 6.65, 11.24], [0.74, 7.97, 11.29], [3.69, 11.4, 11.3], [2.3, 6.67, 11.36], [0.71, 11.29, 11.41], [5.12, 9.8, 11.4], [3.78, 11.1, 13.26], [2.22, 9.62, 13.27], [0.65, 8.27, 13.31], [5.2, 9.5, 13.35], [2.21, 6.98, 13.36], [3.77, 8.27, 13.41], [0.62, 11.12, 13.45], [5.21, 6.71, 13.46], [3.71, 11.19, 15.31], [5.28, 9.8, 15.32], [2.16, 6.66, 15.36], [3.45, 8.22, 15.41], [0.92, 11.2, 15.42], [2.16, 9.78, 15.46], [0.81, 8.21, 15.5], [5.31, 6.64, 15.51], [0.61, 11.28, 17.38], [5.11, 9.71, 17.39], [3.76, 8.14, 17.42], [5.0, 6.72, 17.47], [2.46, 9.7, 17.48], [3.75, 11.26, 17.52], [0.64, 8.12, 17.57], [2.2, 6.73, 17.57], [0.7, 11.21, 19.43], [5.3, 6.8, 19.43], [2.14, 9.65, 19.48], [3.71, 10.94, 19.52], [0.72, 8.42, 19.53], [5.27, 9.65, 19.58], [3.7, 8.3, 19.61], [2.14, 6.82, 19.62], [0.77, 8.13, 21.5], [5.19, 6.67, 21.58], [3.6, 11.23, 21.53], [2.2, 6.55, 21.61], [5.16, 9.92, 21.61], [0.78, 11.23, 21.64], [3.56, 8.19, 21.76], [2.2, 9.7, 21.62], [0.67, 8.23, 23.7], [2.24, 6.86, 23.59], [5.05, 9.68, 23.66], [0.5, 11.17, 23.67], [3.81, 8.25, 23.75], [5.06, 6.84, 23.75], [3.73, 11.22, 23.58], [2.26, 9.67, 24.03], [3.61, 8.36, 25.76], [2.04, 6.62, 25.6], [0.61, 11.1, 25.71], [1.86, 9.67, 26.05], [5.24, 6.19, 25.55], [0.67, 8.23, 25.91], [3.43, 11.22, 26.22], [4.94, 10.03, 25.64], [0.85, 14.02, 7.03], [2.47, 12.91, 6.86], [4.98, 15.58, 6.82], [0.29, 17.06, 7.1], [3.9, 14.08, 7.29], [5.23, 12.75, 7.23], [3.61, 17.16, 7.07], [2.28, 15.6, 7.31], [3.68, 14.26, 9.18], [2.11, 12.69, 9.15], [0.72, 17.09, 9.16], [1.98, 15.71, 9.2], [5.48, 12.66, 9.25], [0.8, 14.23, 9.3], [3.59, 17.08, 9.34], [5.16, 15.7, 9.39], [3.66, 14.2, 11.24], [2.3, 15.76, 11.2], [5.13, 12.62, 11.24], [0.72, 13.94, 11.29], [3.67, 17.37, 11.3], [2.28, 12.64, 11.36], [0.69, 17.26, 11.41], [5.1, 15.78, 11.4], [3.76, 17.07, 13.26], [2.2, 15.59, 13.27], [0.63, 14.24, 13.31], [5.18, 15.47, 13.35], [2.19, 12.95, 13.36], [3.75, 14.24, 13.41], [0.6, 17.09, 13.45], [5.19, 12.68, 13.46], [3.69, 17.16, 15.31], [5.26, 15.77, 15.32], [2.14, 12.63, 15.36], [3.43, 14.19, 15.41], [0.9, 17.17, 15.42], [2.14, 15.75, 15.46], [0.79, 14.18, 15.5], [5.29, 12.61, 15.51], [0.59, 17.25, 17.38], [5.09, 15.68, 17.39], [3.74, 14.11, 17.42], [4.98, 12.69, 17.47], [2.44, 15.67, 17.48], [3.73, 17.23, 17.52], [0.62, 14.09, 17.57], [2.18, 12.7, 17.57], [0.68, 17.18, 19.43], [5.28, 12.77, 19.43], [2.12, 15.62, 19.48], [3.69, 16.91, 19.52], [0.7, 14.39, 19.53], [5.25, 15.62, 19.58], [3.68, 14.27, 19.61], [2.12, 12.79, 19.62], [0.8, 14.08, 21.49], [5.2, 12.57, 21.51], [3.62, 17.22, 21.51], [2.18, 12.48, 21.58], [5.22, 15.96, 21.57], [0.79, 17.21, 21.62], [3.6, 14.1, 21.64], [2.22, 15.65, 21.66], [0.86, 14.24, 23.65], [2.33, 12.75, 23.52], [5.25, 15.58, 23.54], [0.63, 17.08, 23.66], [3.97, 14.21, 23.57], [5.15, 12.72, 23.64], [3.85, 17.12, 23.71], [2.41, 15.57, 23.81], [3.77, 14.13, 25.54], [2.25, 12.67, 25.46], [1.07, 17.05, 25.82], [2.46, 15.67, 25.9], [5.41, 12.89, 25.59], [0.97, 14.22, 25.66], [3.87, 16.9, 25.69], [5.45, 15.7, 25.74], [5.7, 7.13, 39.32], [1.44, 8.55, 39.05], [3.89, 4.31, 39.05], [3.61, 9.34, 38.97], [0.13, 4.99, 38.72], [1.97, 6.31, 38.52], [4.13, 6.27, 37.84], [5.26, 8.6, 37.51], [1.54, 8.44, 36.83], [3.27, 9.88, 36.57], [5.9, 5.7, 36.5], [3.55, 4.56, 36.34], [2.18, 6.32, 36.15], [3.91, 7.74, 35.96], [0.17, 7.59, 35.25], [1.26, 9.95, 34.98], [3.46, 9.76, 34.27], [3.24, 5.21, 34.03], [1.86, 6.92, 33.89], [5.47, 5.92, 33.81], [4.09, 7.64, 33.66], [5.84, 9.06, 33.43], [2.09, 8.84, 32.7], [1.17, 5.24, 32.46], [3.42, 5.08, 31.76], [5.17, 6.5, 31.42], [3.78, 8.21, 31.33], [1.41, 7.14, 31.21], [0.05, 8.92, 31.12], [5.76, 4.37, 30.89], [4.01, 10.11, 30.17], [3.12, 6.47, 29.88], [5.28, 6.35, 28.96], [1.1, 7.72, 28.97], [5.73, 9.55, 28.8], [3.37, 8.38, 28.69], [5.9, 4.15, 28.67], [1.63, 5.56, 28.41], [3.7, 5.46, 27.61], [5.04, 8.0, 27.31], [3.73, 1.16, 39.32], [5.44, 2.58, 39.05], [1.86, 16.25, 39.05], [1.64, 3.37, 38.97], [4.07, 16.93, 38.72], [-0.0, 0.34, 38.52], [2.16, 0.3, 37.84], [3.29, 2.63, 37.51], [5.54, 2.47, 36.83], [1.3, 3.91, 36.57], [3.87, 17.64, 36.5], [1.52, 16.5, 36.34], [0.21, 0.34, 36.15], [1.94, 1.76, 35.96], [4.17, 1.62, 35.25], [5.26, 3.98, 34.98], [1.49, 3.78, 34.27], [1.21, 17.15, 34.03], [5.86, 0.95, 33.89], [3.44, 17.87, 33.81], [2.12, 1.66, 33.66], [3.87, 3.09, 33.43], [0.11, 2.89, 32.72], [5.11, 17.17, 32.45], [1.37, 16.98, 31.75], [3.16, 0.51, 31.47], [1.78, 2.24, 31.35], [5.38, 1.18, 31.28], [4.03, 2.95, 31.16], [3.76, 16.3, 30.87], [2.02, 4.16, 30.25], [1.11, 0.54, 29.95], [3.25, 0.39, 29.11], [5.12, 1.83, 29.08], [3.7, 3.58, 28.84], [1.36, 2.45, 28.59], [3.86, 16.12, 28.62], [5.47, 17.67, 28.45], [1.58, 17.42, 27.73], [3.2, 1.93, 27.47], [1.7, 13.1, 39.32], [3.41, 14.52, 39.05], [5.86, 10.28, 39.05], [5.58, 15.31, 38.97], [2.1, 10.96, 38.72], [3.94, 12.28, 38.52], [0.13, 12.25, 37.84], [1.26, 14.57, 37.51], [3.51, 14.41, 36.83], [5.24, 15.85, 36.57], [1.9, 11.67, 36.5], [5.52, 10.53, 36.34], [4.15, 12.29, 36.15], [5.88, 13.71, 35.96], [2.14, 13.56, 35.25], [3.23, 15.92, 34.98], [5.43, 15.73, 34.27], [5.21, 11.18, 34.03], [3.83, 12.89, 33.89], [1.47, 11.89, 33.81], [0.09, 13.61, 33.66], [1.84, 15.03, 33.43], [4.07, 14.8, 32.68], [3.17, 11.21, 32.45], [5.38, 11.04, 31.72], [1.17, 12.46, 31.47], [5.74, 14.15, 31.28], [3.4, 13.08, 31.13], [2.04, 14.87, 31.11], [1.8, 10.33, 30.9], [0.01, 16.1, 30.15], [5.11, 12.42, 29.77], [1.43, 12.25, 29.14], [3.16, 13.64, 28.84], [1.73, 15.42, 28.79], [5.29, 14.4, 28.67], [2.01, 10.08, 28.65], [3.68, 11.51, 27.9], [0.09, 11.37, 27.62], [1.04, 13.79, 27.48]], "largest_force_eV_per_A": 0.033}, "run_times": ["structure search with the learned potential PET-MAD and D3 (360 atoms): 1,927 s on 16 vCPUs (AMD EPYC).", "r²SCAN+rVV10 potentials and edges of a bulk crystal in our DFT code (32 atoms): 25 s on 16 vCPUs (AMD EPYC).", "HSE06 band edges of a bulk crystal in our DFT code (32 atoms): 13 s on 60 vCPUs (AMD EPYC).", "r²SCAN+rVV10 relaxation of a slab in our DFT code, 3 runs (360 atoms): 1,299 to 1,950 s each on 60 vCPUs (AMD EPYC, Intel Xeon).", "r²SCAN+rVV10 single point of a slab in our DFT code, 3 runs (360 atoms): 439 to 648 s each on 60 vCPUs (AMD EPYC, Intel Xeon).", "r²SCAN+rVV10 relaxation of a slab in our DFT code, 4 runs (120 to 240 atoms): 238 to 533 s each on 16 vCPUs (AMD EPYC, Intel Xeon).", "r²SCAN+rVV10 single point of a slab in our DFT code, 4 runs (120 to 240 atoms): 196 to 310 s each on 16 vCPUs (AMD EPYC, Intel Xeon)."]}